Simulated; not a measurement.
{"formula": "FrMgBr3", "space_group": "P6_3/mmc", "property": "effective masses", "method": {"name": "r²SCAN+rVV10 without spin–orbit coupling or phonons, as the bare bands' conductivity masses, averaged over each edge's carriers at 300 K", "program": "The DFT code and BoltzTraP2 26.3.1", "known_error": "In our tests against HSE06 with spin–orbit coupling, r²SCAN's mean masses were 8% off for the electrons of 12 semiconductors and 13% off for the holes of nine, which were mostly too light."}, "notes": ["A carrier's mass is the harmonic mean over directions.", "The distance to the next band is the least at one k-point, among the states within 0.1 eV of the edge.", "Spin–orbit coupling on its heavy atoms can change the masses markedly.", "The remaining notes are on the crystal's structure and ground state.", "Nearly all the compounds of Fr from which the hull is built are copies of like elements' compounds, so a missing competing phase is likelier than usual.", "The gap of a halide in r²SCAN+rVV10 is typically 25 to 35% too narrow, by our tests."], "structure": {"cell": {"a": 7.637, "c": 6.469}, "sites": [["Fr", "2c", "1/3", "2/3", 0.25], ["Mg", "2a", 0, 0, 0], ["Br", "6h", 0.8396, 0.6792, 0.25]], "relaxed_in": "r²SCAN+rVV10", "starting_structure": "a guess, made by putting other elements into another crystal's structure, with its cell estimated from like compounds, by learned potentials and a fit to DFT's volumes"}, "values": {"electron_mass_mₑ": 0.29, "electron_masses_by_direction_mₑ": {"in the ab plane": 0.3, "along c": 0.28}, "electron_density_of_states_mass_mₑ": 0.29, "effective_density_of_conduction_states_at_300_K_per_cm3": 3.8e+18, "conduction_bottom_at": "Γ", "distance_to_the_next_conduction_band_eV": 1.1, "hole_mass_mₑ": 1.8, "hole_masses_by_direction_mₑ": {"in the ab plane": 1.6, "along c": 2.1}, "hole_density_of_states_mass_mₑ": 1.6, "effective_density_of_valence_states_at_300_K_per_cm3": 5.1e+19, "valence_top_at": "Γ", "distance_to_the_next_valence_band_eV": 0.1}, "ground_state": {"method": "r²SCAN+rVV10", "program": "dft", "energy_above_hull_meV_per_atom": 0, "magnetic_order": "none"}, "run_times": {"this_property": ["r²SCAN+rVV10 single point with band energies, 2 runs (10 atoms, 36 k-points, bands at 28 k-points): 44 to 45 s each on 4 vCPUs (Intel Xeon).", "r²SCAN+rVV10 single point with band energies, 3 runs (10 atoms, 36 k-points): from 19 s to 54 s (both of those: bands at 320 k-points) on 16 vCPUs, summing to 95 s.", "BoltzTraP2, band interpolation and Boltzmann transport (10 atoms, 7 bands, 118 irreducible k-points): 5 s on 4 vCPUs (AMD EPYC).", "Together these used 32 vCPU-minutes."]}}